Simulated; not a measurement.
{"material": "amorphous Si₆₅Sc₂₈Y₇ oxide", "family": "silicate, aluminate and oxynitride glasses", "design": {"Al": 0, "Mg": 0, "Sr": 0, "La": 0, "Y": 7, "Sc": 28, "Ta": 0, "Ti": 0, "nitrogen": 0}, "nominal_atomic_percent": {"Si": 23.01, "Sc": 9.91, "Y": 2.48, "O": 64.6}, "method": "One small cell of this glass, which a learned potential quenched from the melt. r²SCAN in the DFT code relaxed the atoms without spin, in a cell whose volume the potential had set, and HSE06 was run on the result. A gap lies between a cell's highest filled and lowest empty levels at Γ, so tail and defect states count. The formation energy is from the elements' crystals and O₂ and N₂ molecules, with no correction. The quench is many orders of magnitude faster than any real melt's, and the glass has no hydrogen or pores, so a deposited film may be denser or lighter. This composition may crystallise or unmix when it is really melted.", "check_against_measurements": "None of these values has been checked against measurements.", "atoms_in_the_cell": {"O": 51, "Sc": 8, "Si": 18, "Y": 2}, "shows_crystalline_order": false, "formation_energy_ev_per_atom": -3.172, "r2scan_gap_ev": 4.481, "hse06_gap_ev": 5.841, "relaxation": {"converged": true, "steps": 9, "energy_change_ev": -0.16, "largest_force_left_ev_per_angstrom": 0.037}, "structure_from_the_learned_potential": {"cubic_cell_side_angstrom": 10.33, "positions_angstrom": {"O": [[0.667, 4.103, 1.077], [3.489, 2.49, 5.747], [5.305, 2.964, 7.609], [7.182, 0.736, 3.98], [6.903, 8.548, 0.188], [8.351, 2.229, 7.518], [8.973, 10.038, 1.039], [7.51, 0.277, 9.072], [0.841, 2.701, 5.578], [4.4, 0.941, 8.969], [5.469, 0.786, 6.073], [3.699, 8.835, 7.46], [9.584, 9.376, 4.018], [10.098, 3.637, 8.838], [4.596, 8.612, 1.442], [6.638, 7.391, 2.543], [8.708, 7.627, 5.862], [0.841, 7.608, 4.686], [9.077, 4.57, 6.464], [0.94, 0.863, 2.84], [1.726, 5.769, 9.628], [8.548, 3.019, 3.88], [1.912, 0.313, 5.889], [2.669, 8.64, 3.189], [2.536, 2.917, 2.268], [9.059, 6.707, 3.449], [3.621, 3.632, 9.568], [9.715, 6.907, 9.1], [8.243, 10.116, 6.666], [2.002, 2.002, 7.907], [4.729, 10.064, 3.746], [4.04, 6.344, 8.183], [3.288, 0.463, 1.732], [3.392, 6.857, 5.572], [7.841, 4.565, 8.874], [5.911, 2.825, 10.175], [6.012, 3.197, 5.098], [6.424, 8.861, 5.296], [1.188, 4.893, 3.641], [8.287, 2.591, 1.047], [7.045, 5.069, 3.587], [1.583, 7.178, 7.448], [6.527, 0.636, 1.133], [2.908, 5.584, 1.937], [6.157, 2.892, 2.505], [5.558, 6.435, 0.238], [1.535, 1.504, 0.198], [6.807, 8.201, 7.742], [1.492, 8.545, 9.637], [8.16, 5.745, 1.163], [10.123, 0.37, 8.446]], "Sc": [[10.033, 4.041, 4.848], [1.598, 3.314, 9.48], [5.265, 9.834, 7.874], [9.134, 4.222, 0.281], [1.292, 9.69, 4.313], [3.699, 5.681, 9.994], [2.451, 6.663, 3.897], [1.644, 0.072, 8.932]], "Si": [[7.595, 8.652, 6.401], [9.588, 7.817, 4.501], [7.591, 10.048, 0.29], [4.757, 2.534, 9.087], [3.209, 7.273, 7.14], [2.016, 1.451, 1.762], [6.004, 10.301, 4.674], [0.992, 7.119, 8.997], [6.963, 3.457, 3.809], [1.822, 4.392, 2.205], [6.687, 2.27, 1.119], [7.738, 6.189, 2.666], [8.662, 0.699, 7.94], [8.811, 3.771, 7.817], [3.854, 9.528, 2.522], [5.864, 7.698, 1.166], [2.033, 1.893, 6.271], [5.052, 2.423, 6.116]], "Y": [[8.984, 0.894, 2.842], [7.607, 6.705, 9.191]]}}, "structure_relaxed_by_dft": {"cubic_cell_side_angstrom": 10.33, "positions_angstrom": {"O": [[0.665, 4.119, 1.083], [3.466, 2.547, 5.782], [5.328, 2.972, 7.612], [7.193, 0.696, 3.98], [6.893, 8.577, 0.192], [8.326, 2.245, 7.535], [8.962, 10.035, 1.03], [7.49, 0.291, 9.077], [0.826, 2.692, 5.647], [4.448, 0.894, 8.928], [5.442, 0.836, 6.045], [3.812, 8.695, 7.338], [9.58, 9.422, 4.048], [10.087, 3.611, 8.866], [4.538, 8.615, 1.405], [6.584, 7.409, 2.518], [8.689, 7.634, 5.825], [0.815, 7.624, 4.682], [9.08, 4.587, 6.504], [0.943, 0.888, 2.882], [1.8, 5.732, 9.589], [8.533, 3.032, 3.892], [1.955, 0.329, 5.864], [2.645, 8.665, 3.183], [2.52, 2.953, 2.335], [9.025, 6.809, 3.374], [3.625, 3.558, 9.555], [9.772, 6.878, 9.065], [8.267, 10.121, 6.675], [1.997, 1.956, 7.948], [4.76, 10.028, 3.731], [4.08, 6.216, 8.09], [3.299, 0.508, 1.768], [3.418, 6.729, 5.488], [7.85, 4.56, 8.915], [5.918, 2.818, 10.169], [6.011, 3.237, 5.092], [6.363, 8.907, 5.428], [1.111, 4.906, 3.652], [8.278, 2.574, 1.068], [7.06, 5.111, 3.596], [1.651, 7.104, 7.406], [6.532, 0.653, 1.167], [2.87, 5.602, 1.978], [6.152, 2.927, 2.51], [5.546, 6.467, 0.199], [1.513, 1.552, 0.268], [6.875, 8.182, 7.781], [1.551, 8.517, 9.562], [8.14, 5.752, 1.153], [10.086, 0.37, 8.479]], "Sc": [[10.027, 4.012, 4.901], [1.595, 3.345, 9.471], [5.266, 9.78, 7.768], [9.134, 4.206, 0.317], [1.29, 9.703, 4.324], [3.767, 5.614, 9.896], [2.408, 6.654, 3.858], [1.555, 0.094, 9.066]], "Si": [[7.617, 8.657, 6.434], [9.566, 7.855, 4.472], [7.578, 10.074, 0.29], [4.776, 2.483, 9.066], [3.259, 7.154, 7.05], [2.023, 1.496, 1.822], [6.005, 10.312, 4.691], [1.049, 7.079, 8.946], [6.961, 3.503, 3.807], [1.793, 4.42, 2.235], [6.674, 2.28, 1.131], [7.704, 6.232, 2.639], [8.638, 0.716, 7.956], [8.808, 3.774, 7.847], [3.839, 9.533, 2.523], [5.829, 7.729, 1.13], [2.042, 1.883, 6.314], [5.038, 2.469, 6.112]], "Y": [[8.981, 0.9, 2.83], [7.667, 6.703, 9.231]]}}, "run_times": ["a learned potential's quench at 7 K/ps in LAMMPS, 4 melts to a run, 4 runs (401 atoms): 3,614 to 4,627 s each on 4 vCPUs (AMD EPYC).", "a learned potential's quench of 6 small cells in LAMMPS (79 atoms): 202 s on 4 vCPUs (AMD EPYC).", "r²SCAN relaxation, 6 runs (79 to 82 atoms): 44 to 86 s each on 16 vCPUs (Intel Xeon).", "r²SCAN single point, 6 runs (79 to 82 atoms): 7 to 11 s each on 16 vCPUs (Intel Xeon).", "HSE06 single point, 6 runs (79 to 82 atoms): 21 to 31 s each on 16 vCPUs (Intel Xeon)."]}